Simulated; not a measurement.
{"material": "Cmcm CaAg(001) on P4/nmm SrTiN₂(001)", "family": "metals on semiconductors and insulators", "design": {"substrate": "SrTiN2", "film": "CaAg", "fit": 1}, "method": "One abrupt interface between two stoichiometric slabs in vacuum, at 0 K, with the film strained to the substrate. Indices are on the axes of each space group's standard setting. Each crystal was relaxed beforehand in r²SCAN+rVV10 in VASP. The learned potential PET-MAD ranked its faces and endings, and with D3 chose the arrangement, and but for magnetic metals and some other magnets set the film's thinning and inner displacements and each slab's far face, which DFT holds as they are. r²SCAN+rVV10 in our DFT code (PAW, 480 eV, dipole correction) relaxed up to 6 Å on each side of the interface, and the same atoms of each slab alone, for up to three pairs of endings. The values are those of the pair with the highest work of separation less the cost of its two cuts, which is the potential's less what the bare slabs gain in DFT. Band edges are those of the unstrained bulk crystals in HSE06, plus any spin–orbit shift from r²SCAN in VASP, lined up by the atoms' potentials in each slab's middle, and followed to the interface along any field there.", "check_against_measurements": {"summary": "The barriers were compared with published measurements on 249 pairs, whatever face was measured and with a pair's two barriers related by its measured gap, and were 0.45 eV off for electrons and 0.53 for holes (root mean square), with the largest misses on wide gaps. Their differences between two substrates under one metal beat predicting none, though for electrons only narrowly without the gaps of over 5 eV, but those between two metals on one substrate didn't: they were 0.44 eV off against 0.38, though 70% of those measured at 0.2 eV or more had the right sign. The works were compared with those of 62 pairs, mostly from liquid drops on ceramics or glass and then raised by 28% (the median by which the solid metals' calculated surface energies exceed their liquids' measured surface tensions), and were 0.76 J/m² too high on average, most of all on nitrides, SiC and diamond, and their differences were worse than predicting none (1.04 against 0.54 J/m²). The dipole is unchecked. Where two metals' barriers were calculated to differ by 0.65 eV or more, the measured difference was typically a third of that, so a ranking of metals is the calculation's, and may not hold in real contacts. The 25 electron barriers that were calculated at 0.6 eV or less, with 1.5 eV or more for holes, were 0.5 eV too low on average. About a fifth of the library was added after this comparison: most of its magnets, ordered alloys and semimetals, every crystal of over 24 atoms, and those with Pr, Nd or a noble gas. Eleven electron barriers with those metals, seven of them Cr's, were then 0.77 eV off, or 0.43 without Cr on BN, which was 2.2 eV too low. Three more were stopped unfinished.", "properties": {"electron barrier": {"bar": "missed, with an error in a change of substrate of 0.63 eV, against a bar of 0.40 and 1.31 for predicting no change", "least_change_taken_as_resolved": "0.65 eV"}, "hole barrier": {"bar": "missed, with an error in a change of substrate of 0.80 eV, against a bar of 0.40 and 1.71 for predicting no change", "least_change_taken_as_resolved": "0.8 eV"}}, "failed": {"a barrier's change between two metals on one substrate": "an error of 0.44 eV, against a bar of 0.40 and 0.38 for predicting no change", "work of separation": "an error in a change of 1.04 J/m², against a bar of 0.45 and 0.54 for predicting no change"}}, "known_limit": "Against measurements of liquid metals on crystals with a gap, this method's works of separation did worse than predicting no change. They are those of ideal, clean faces, and can be many times the measured ones, above all on diamond, SiC and nitrides.", "warnings": ["Nothing tests how far the two crystals would react in time, or whether this interface could be grown. Other faces, endings or oxygen contents can give very different values."], "caution": "Some of these results are doubtful; see the notes after them.", "substrate": {"formula": "SrTiN2", "space_group": "P4/nmm", "lattice_lengths_A": [3.877, 3.877, 7.692], "face": "(001)", "cells_in_the_ending": 1, "outer_planes_before_relaxing": "SrN, Ti at 1.9 Å, N₂ at 2.6 Å", "on_the_relaxed_bare_face": "each element's outermost atom lies at a depth of 0.0 Å for Sr, 0.1 Å for N and 1.9 Å for Ti", "hse06_gap_eV": 1.92, "r2scan_rvv10_gap_without_spin_orbit_coupling_eV": 1.15, "spin_orbit_coupling_included": true, "bare_ionisation_energy_eV": 3.2, "bare_electron_affinity_eV": 1.29}, "film": {"formula": "CaAg", "space_group": "Cmcm", "lattice_lengths_A": [3.979, 11.276, 4.695], "face": "(001)", "cells_in_the_ending": 1, "outer_planes_before_relaxing": "CaAg, CaAg at 2.3 Å", "on_the_relaxed_bare_face": "each element's outermost atom lies at a depth of 0.0 Å for Ca and 0.0 Å for Ag", "note": "The lattice lengths are the unstrained crystal's, and the bare levels the strained film's.", "bare_work_function_eV": 3.17}, "fit": "2 cells of CaAg(001) on 3 of SrTiN₂(001), with [100] along [100], in 45.1 Å² and 92 atoms; the film is strained by +3.1% and −2.6% in the plane and −0.4% along its normal", "values": {"electron_barrier_eV": 0.14, "hole_barrier_eV": 1.77, "work_of_separation_J_per_m2": 0.93, "shortest_distance_across_A": 2.37, "interface_dipole_eV": 1.74}, "standard_errors": {"electron_barrier_eV": 0.2, "hole_barrier_eV": 0.2, "interface_dipole_eV": 0.2}, "definitions": {"electron_barrier_eV": "The substrate's conduction edge less the Fermi level.", "hole_barrier_eV": "The Fermi level less the substrate's valence edge.", "work_of_separation_J_per_m2": "The energy to part the interface into two relaxed slabs, with the film still strained.", "shortest_distance_across_A": "The shortest distance between an atom of the substrate and one of the film.", "interface_dipole_eV": "How far joining raises the film's levels against the substrate's, from where a common vacuum level puts them.", "standard_errors": "Rough allowances for tied endings, a field in a slab, charge in r²SCAN's bands or a semimetal's gap on the k-mesh. They aren't statistical, and leave out the method's own error."}, "search": ["the learned potential PET-MAD, with D3's dispersion, relaxed 32 placings, and has a work of separation of 0.92 J/m² for this one", "SrTiN₂ ends, before relaxing and in one cell of its face, in SrN, Ti at 1.9 Å, N₂ at 2.6 Å", "CaAg ends, before relaxing and in one cell of its face, in CaAg, CaAg at 2.3 Å"], "other_endings": [], "bonding": "shortest distance across 2.37 Å (Ca–N, the film's atom first); contacts within 1.17 times their covalent radii and 0.7 Å of both atoms' shortest: Ca–N 4.4 per nm² at 2.37–2.51 Å, Ag–Sr 2.2 per nm² at 3.12 Å", "structure": {"cell_A": [[3.877, 0.0, 0.0], [0.0, 11.631, 0.0], [0.0, 0.0, 46.08]], "symbols": "Sr N Ti N N Ti N Sr Sr N Ti N N Ti N Sr Sr N Ti N N Ti N Sr Sr N Ti N N Ti N Sr Sr N Ti N N Ti N Sr Sr N Ti N N Ti N Sr Sr N Ti N N Ti N Sr Sr N Ti N N Ti N Sr Sr N Ti N N Ti N Sr Ca Ag Ca Ag Ca Ag Ca Ag Ca Ag Ca Ag Ca Ag Ca Ag Ca Ag Ca Ag", "substrate_atoms": 72, "positions_from_the_learned_potential_A": [[0.01, 1.94, 6.83], [1.94, 0.0, 6.98], [1.94, 0.0, 8.8], [3.87, 0.0, 9.46], [1.93, 1.94, 9.46], [3.88, 1.94, 10.12], [0.0, 1.94, 11.95], [1.94, 0.0, 12.05], [0.0, 1.94, 14.54], [1.94, 0.0, 14.65], [1.94, 0.0, 16.48], [0.0, 0.0, 17.14], [1.94, 1.94, 17.14], [0.0, 1.94, 17.81], [0.0, 1.94, 19.64], [1.94, 0.0, 19.74], [0.0, 1.94, 22.23], [1.94, 0.0, 22.34], [1.94, 0.01, 24.15], [0.0, 0.01, 24.81], [1.94, 1.95, 24.85], [0.01, 1.93, 25.51], [0.0, 1.85, 27.35], [1.95, 11.49, 27.33], [0.01, 5.82, 6.83], [1.94, 3.88, 6.98], [1.94, 3.88, 8.8], [3.87, 3.88, 9.46], [1.93, 5.82, 9.46], [3.88, 5.82, 10.12], [0.0, 5.82, 11.95], [1.94, 3.88, 12.05], [0.0, 5.82, 14.54], [1.94, 3.88, 14.65], [1.94, 3.88, 16.48], [0.0, 3.88, 17.14], [1.94, 5.82, 17.14], [0.0, 5.82, 17.81], [0.0, 5.82, 19.64], [1.94, 3.88, 19.74], [0.0, 5.82, 22.23], [1.94, 3.88, 22.34], [1.94, 3.89, 24.18], [0.0, 3.89, 24.92], [1.94, 5.82, 24.91], [0.01, 5.86, 25.57], [0.01, 5.92, 27.42], [1.95, 3.89, 27.39], [0.01, 9.7, 6.83], [1.94, 7.75, 6.98], [1.94, 7.76, 8.8], [3.87, 7.76, 9.46], [1.93, 9.7, 9.46], [3.88, 9.69, 10.12], [0.0, 9.69, 11.95], [1.94, 7.75, 12.05], [0.0, 9.69, 14.54], [1.94, 7.75, 14.65], [1.94, 7.75, 16.48], [0.0, 7.75, 17.14], [1.94, 9.69, 17.14], [0.0, 9.69, 17.81], [0.0, 9.69, 19.64], [1.94, 7.75, 19.74], [0.0, 9.69, 22.23], [1.94, 7.75, 22.34], [1.94, 7.74, 24.16], [0.0, 7.74, 24.81], [1.94, 9.69, 24.79], [0.01, 9.68, 25.42], [0.01, 9.7, 27.23], [1.95, 7.9, 27.49], [1.97, 0.72, 39.25], [1.97, 3.98, 39.24], [0.03, 3.25, 37.01], [0.04, 11.61, 37.01], [1.97, 0.78, 34.71], [1.97, 4.06, 34.71], [0.03, 3.21, 32.7], [0.05, 11.52, 32.27], [3.86, 1.56, 29.69], [1.95, 3.76, 30.53], [0.03, 6.53, 39.25], [0.03, 9.8, 39.24], [1.97, 9.07, 37.01], [1.97, 5.79, 37.01], [0.04, 6.59, 34.71], [0.03, 9.87, 34.71], [1.98, 9.07, 32.14], [1.97, 5.84, 32.41], [0.02, 6.09, 29.92], [0.05, 9.83, 29.81]], "relaxed_positions_A": [[0.01, 1.94, 6.83], [1.94, 0.0, 6.98], [1.94, 0.0, 8.8], [3.87, 0.0, 9.46], [1.93, 1.94, 9.46], [3.88, 1.94, 10.12], [0.0, 1.94, 11.95], [1.94, 0.0, 12.05], [0.0, 1.94, 14.54], [1.94, 0.0, 14.65], [1.94, 0.0, 16.48], [0.0, 0.0, 17.14], [1.94, 1.94, 17.14], [0.0, 1.94, 17.81], [0.0, 1.94, 19.64], [1.94, 0.0, 19.74], [0.0, 1.94, 22.23], [1.94, 0.0, 22.34], [1.94, 0.01, 24.15], [0.0, 0.01, 24.8], [1.94, 1.94, 24.85], [0.0, 1.92, 25.5], [0.0, 1.84, 27.34], [1.94, 11.5, 27.35], [0.01, 5.82, 6.83], [1.94, 3.88, 6.98], [1.94, 3.88, 8.8], [3.87, 3.88, 9.46], [1.93, 5.82, 9.46], [3.88, 5.82, 10.12], [0.0, 5.82, 11.95], [1.94, 3.88, 12.05], [0.0, 5.82, 14.54], [1.94, 3.88, 14.65], [1.94, 3.88, 16.48], [0.0, 3.88, 17.14], [1.94, 5.82, 17.14], [0.0, 5.82, 17.81], [0.0, 5.82, 19.64], [1.94, 3.88, 19.74], [0.0, 5.82, 22.23], [1.94, 3.88, 22.34], [1.94, 3.88, 24.18], [0.0, 3.88, 24.89], [1.94, 5.81, 24.88], [0.0, 5.85, 25.55], [0.01, 5.9, 27.39], [1.94, 3.89, 27.4], [0.01, 9.7, 6.83], [1.94, 7.75, 6.98], [1.94, 7.76, 8.8], [3.87, 7.76, 9.46], [1.93, 9.7, 9.46], [3.88, 9.69, 10.12], [0.0, 9.69, 11.95], [1.94, 7.75, 12.05], [0.0, 9.69, 14.54], [1.94, 7.75, 14.65], [1.94, 7.75, 16.48], [0.0, 7.75, 17.14], [1.94, 9.69, 17.14], [0.0, 9.69, 17.81], [0.0, 9.69, 19.64], [1.94, 7.75, 19.74], [0.0, 9.69, 22.23], [1.94, 7.75, 22.34], [1.94, 7.74, 24.16], [0.0, 7.74, 24.8], [1.94, 9.69, 24.78], [0.0, 9.68, 25.42], [0.01, 9.7, 27.22], [1.95, 7.89, 27.49], [1.96, 0.73, 39.23], [1.96, 3.99, 39.22], [0.03, 3.26, 36.99], [0.03, 11.62, 36.99], [1.97, 0.79, 34.69], [1.96, 4.07, 34.69], [0.02, 3.21, 32.68], [0.03, 11.52, 32.27], [3.88, 1.57, 29.69], [1.95, 3.79, 30.52], [0.03, 6.55, 39.23], [0.03, 9.81, 39.22], [1.96, 9.08, 36.99], [1.97, 5.8, 36.99], [0.03, 6.61, 34.69], [0.02, 9.88, 34.69], [1.97, 9.1, 32.12], [1.96, 5.82, 32.38], [0.01, 6.07, 29.9], [0.02, 9.85, 29.76]], "largest_force_eV_per_A": 0.068}, "notes_on_the_results": {"warnings": ["The Fermi level has reached r²SCAN's own conduction band, whose carriers hold it back, so the barriers are less sure. The edges are read just behind the relaxed atoms.", "The joined cell has rearranged, moving an atom of Ca in CaAg by 2.1 Å, and another search could end elsewhere."]}, "run_times": ["structure search with the learned potential PET-MAD and D3 (92 atoms): 82 s on 16 vCPUs (Intel Xeon).", "r²SCAN+rVV10 potentials and edges of a bulk crystal in our DFT code (8 atoms): 14 s on 16 vCPUs (AMD EPYC).", "HSE06 band edges of a bulk crystal in our DFT code (8 atoms): 4 s on 16 vCPUs (AMD EPYC).", "r²SCAN+rVV10 relaxation of a slab in our DFT code (92 atoms): 2,219 s on 16 vCPUs (Intel Xeon).", "r²SCAN+rVV10 single point of a slab in our DFT code, 2 runs (72 to 92 atoms): 192 to 452 s each on 16 vCPUs (Intel Xeon).", "r²SCAN+rVV10 relaxation of a slab in our DFT code (72 atoms): 100 s on 16 vCPUs (Intel Xeon).", "r²SCAN+rVV10 relaxation of a slab in our DFT code (20 atoms): 596 s on 16 vCPUs (Intel Xeon).", "r²SCAN+rVV10 single point of a slab in our DFT code (20 atoms): 47 s on 16 vCPUs (AMD EPYC)."]}